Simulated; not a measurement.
{"material": "P6₃/mmc Ru(10-11) on P2₁/c TaON(100)", "family": "metals on semiconductors and insulators", "design": {"substrate": "TaON", "film": "Ru", "fit": 1}, "method": "One abrupt interface between two stoichiometric slabs in vacuum, at 0 K, with the film strained to the substrate. Indices are on the axes of each space group's standard setting. Each crystal was relaxed beforehand in r²SCAN+rVV10 in VASP. The learned potential PET-MAD ranked its faces and endings, and with D3 chose the arrangement, and but for magnetic metals and some other magnets set the film's thinning and inner displacements and each slab's far face, which DFT holds as they are. r²SCAN+rVV10 in our DFT code (PAW, 480 eV, dipole correction) relaxed up to 6 Å on each side of the interface, and the same atoms of each slab alone, for up to three pairs of endings. The values are those of the pair with the highest work of separation less the cost of its two cuts, which is the potential's less what the bare slabs gain in DFT. Band edges are those of the unstrained bulk crystals in HSE06, plus any spin–orbit shift from r²SCAN in VASP, lined up by the atoms' potentials in each slab's middle, and followed to the interface along any field there.", "check_against_measurements": {"summary": "The barriers were compared with published measurements on 249 pairs, whatever face was measured and with a pair's two barriers related by its measured gap, and were 0.45 eV off for electrons and 0.53 for holes (root mean square), with the largest misses on wide gaps. Their differences between two substrates under one metal beat predicting none, though for electrons only narrowly without the gaps of over 5 eV, but those between two metals on one substrate didn't: they were 0.44 eV off against 0.38, though 70% of those measured at 0.2 eV or more had the right sign. The works were compared with those of 62 pairs, mostly from liquid drops on ceramics or glass and then raised by 28% (the median by which the solid metals' calculated surface energies exceed their liquids' measured surface tensions), and were 0.76 J/m² too high on average, most of all on nitrides, SiC and diamond, and their differences were worse than predicting none (1.04 against 0.54 J/m²). The dipole is unchecked. Where two metals' barriers were calculated to differ by 0.65 eV or more, the measured difference was typically a third of that, so a ranking of metals is the calculation's, and may not hold in real contacts. The 25 electron barriers that were calculated at 0.6 eV or less, with 1.5 eV or more for holes, were 0.5 eV too low on average. About a fifth of the library was added after this comparison: most of its magnets, ordered alloys and semimetals, every crystal of over 24 atoms, and those with Pr, Nd or a noble gas. Eleven electron barriers with those metals, seven of them Cr's, were then 0.77 eV off, or 0.43 without Cr on BN, which was 2.2 eV too low. Three more were stopped unfinished.", "properties": {"electron barrier": {"bar": "missed, with an error in a change of substrate of 0.63 eV, against a bar of 0.40 and 1.31 for predicting no change", "least_change_taken_as_resolved": "0.65 eV"}, "hole barrier": {"bar": "missed, with an error in a change of substrate of 0.80 eV, against a bar of 0.40 and 1.71 for predicting no change", "least_change_taken_as_resolved": "0.8 eV"}}, "failed": {"a barrier's change between two metals on one substrate": "an error of 0.44 eV, against a bar of 0.40 and 0.38 for predicting no change", "work of separation": "an error in a change of 1.04 J/m², against a bar of 0.45 and 0.54 for predicting no change"}}, "known_limit": "Against measurements of liquid metals on crystals with a gap, this method's works of separation did worse than predicting no change. They are those of ideal, clean faces, and can be many times the measured ones, above all on diamond, SiC and nitrides.", "warnings": ["Nothing tests how far the two crystals would react in time, or whether this interface could be grown. Other faces, endings or oxygen contents can give very different values."], "caution": "Some of these results are doubtful; see the notes after them.", "substrate": {"formula": "TaON", "space_group": "P2_1/c", "lattice_lengths_A": [4.957, 5.031, 5.174], "face": "(100)", "cells_in_the_ending": 1, "outer_planes_before_relaxing": "O₂, Ta₂ at 1.1 Å, N₂ at 1.9 Å, N₂ at 2.4 Å", "on_the_relaxed_bare_face": "each element's outermost atom lies at a depth of 0.0 Å for O, 1.1 Å for Ta and 1.7 Å for N", "hse06_gap_eV": 3.08, "r2scan_rvv10_gap_without_spin_orbit_coupling_eV": 2.31, "spin_orbit_coupling_included": true, "bare_ionisation_energy_eV": 7.83, "bare_electron_affinity_eV": 4.76}, "film": {"formula": "Ru", "space_group": "P6_3/mmc", "lattice_lengths_A": [2.699, 2.699, 4.267], "face": "(10-11)", "cells_in_the_ending": 1, "outer_planes_before_relaxing": "Ru, Ru at 0.3 Å, Ru at 2.1 Å, Ru at 2.4 Å", "note": "The lattice lengths are the unstrained crystal's, and the bare levels the strained film's.", "bare_work_function_eV": 5.05}, "fit": "4 cells of Ru(10-11) on 2 of TaON(100), with [1-210] along [001], in 52.1 Å² and 144 atoms; the film is strained by +3.4% and −4.2% in the plane and +0.4% along its normal", "values": {"electron_barrier_eV": 0.69, "hole_barrier_eV": 2.39, "work_of_separation_J_per_m2": 1.96, "shortest_distance_across_A": 1.99, "interface_dipole_eV": -0.39}, "standard_errors": {}, "definitions": {"electron_barrier_eV": "The substrate's conduction edge less the Fermi level.", "hole_barrier_eV": "The Fermi level less the substrate's valence edge.", "work_of_separation_J_per_m2": "The energy to part the interface into two relaxed slabs, with the film still strained.", "shortest_distance_across_A": "The shortest distance between an atom of the substrate and one of the film.", "interface_dipole_eV": "How far joining raises the film's levels against the substrate's, from where a common vacuum level puts them."}, "search": ["the learned potential PET-MAD, with D3's dispersion, relaxed 32 placings, and has a work of separation of 2.00 J/m² for this one", "TaON ends, before relaxing and in one cell of its face, in O₂, Ta₂ at 1.1 Å, N₂ at 1.9 Å, N₂ at 2.4 Å", "Ru ends, before relaxing and in one cell of its face, in Ru, Ru at 0.3 Å, Ru at 2.1 Å, Ru at 2.4 Å"], "other_endings": [], "bonding": "shortest distance across 1.99 Å (Ru–O, the film's atom first); contacts within 1.17 times their covalent radii and 0.7 Å of both atoms' shortest: Ru–O 11.5 per nm² at 1.99–2.13 Å, Ru–Ta 3.8 per nm² at 2.89–2.97 Å", "structure": {"cell_A": [[0.0, 5.174, 0.0], [-10.063, 0.0, 0.0], [0.0, 0.0, 44.8]], "symbols": "O O Ta Ta N N N N Ta Ta O O O O Ta Ta N N N N Ta Ta O O O O Ta Ta N N N N Ta Ta O O O O Ta Ta N N N N Ta Ta O O O O Ta Ta N N N N Ta Ta O O O O Ta Ta N N N N Ta Ta O O O O Ta Ta N N N N Ta Ta O O O O Ta Ta N N N N Ta Ta O O Ru Ru Ru Ru Ru Ru Ru Ru Ru Ru Ru Ru Ru Ru Ru Ru Ru Ru Ru Ru Ru Ru Ru Ru Ru Ru Ru Ru Ru Ru Ru Ru Ru Ru Ru Ru Ru Ru Ru Ru Ru Ru Ru Ru Ru Ru Ru Ru", "substrate_atoms": 96, "positions_from_the_learned_potential_A": [[-3.86, 0.21, 7.0], [-3.68, 2.8, 7.0], [-4.67, 3.99, 8.14], [-2.87, 1.4, 8.14], [-1.26, 0.17, 8.73], [-1.25, 2.76, 8.73], [-3.74, 0.06, 9.48], [-3.81, 2.64, 9.49], [-0.28, 1.4, 10.1], [-2.24, 3.99, 10.1], [-0.88, 4.88, 11.22], [-1.64, 2.29, 11.23], [-4.17, 1.37, 11.88], [-3.37, 3.96, 11.88], [-4.81, 4.83, 12.98], [-2.74, 2.24, 12.98], [-1.29, 1.0, 13.71], [-1.23, 3.58, 13.71], [-3.74, 0.89, 14.27], [-3.81, 3.47, 14.27], [-0.22, 2.23, 15.0], [-2.29, 4.81, 15.0], [-0.86, 0.5, 16.13], [-1.65, 3.08, 16.13], [-4.17, 2.21, 16.75], [-3.38, 4.8, 16.75], [-4.81, 0.48, 17.87], [-2.74, 3.06, 17.87], [-1.29, 1.82, 18.6], [-1.23, 4.41, 18.6], [-3.74, 1.71, 19.16], [-3.81, 4.3, 19.16], [-0.22, 3.05, 19.89], [-2.29, 0.46, 19.89], [-0.86, 1.33, 21.03], [-1.66, 3.92, 21.04], [-4.15, 3.02, 21.67], [-3.37, 0.44, 21.67], [-4.78, 1.32, 22.76], [-2.74, 3.9, 22.78], [-1.33, 2.63, 23.48], [-1.21, 0.04, 23.52], [-3.79, 2.56, 24.15], [-3.79, 5.15, 24.11], [-0.19, 3.85, 24.78], [-2.29, 1.3, 24.78], [-0.73, 2.04, 25.75], [-1.63, 4.62, 25.95], [-8.89, 0.21, 7.0], [-8.71, 2.8, 7.0], [-9.71, 3.99, 8.14], [-7.91, 1.4, 8.14], [-6.3, 0.17, 8.73], [-6.28, 2.76, 8.73], [-8.77, 0.06, 9.48], [-8.84, 2.64, 9.49], [-5.31, 1.4, 10.1], [-7.27, 3.99, 10.1], [-5.91, 4.88, 11.22], [-6.67, 2.29, 11.23], [-9.21, 1.37, 11.88], [-8.4, 3.96, 11.88], [-9.84, 4.83, 12.98], [-7.77, 2.24, 12.98], [-6.32, 1.0, 13.71], [-6.26, 3.58, 13.71], [-8.77, 0.89, 14.27], [-8.84, 3.47, 14.27], [-5.26, 2.23, 15.0], [-7.32, 4.81, 15.0], [-5.9, 0.5, 16.13], [-6.68, 3.08, 16.13], [-9.2, 2.21, 16.75], [-8.41, 4.8, 16.75], [-9.84, 0.48, 17.87], [-7.77, 3.06, 17.87], [-6.32, 1.82, 18.6], [-6.26, 4.41, 18.6], [-8.77, 1.71, 19.16], [-8.84, 4.3, 19.16], [-5.26, 3.05, 19.89], [-7.32, 0.46, 19.89], [-5.88, 1.32, 21.02], [-6.69, 3.91, 21.02], [-9.21, 3.03, 21.64], [-8.42, 0.44, 21.67], [-9.86, 1.31, 22.76], [-7.78, 3.91, 22.73], [-6.29, 2.65, 23.45], [-6.26, 0.04, 23.45], [-8.79, 2.58, 24.03], [-8.79, 5.15, 24.13], [-5.28, 3.9, 24.76], [-7.31, 1.32, 24.67], [-6.6, 2.87, 25.94], [-6.24, 0.25, 25.94], [-4.57, 3.06, 37.8], [-2.27, 1.77, 37.54], [-0.69, 3.06, 35.84], [-3.41, 3.06, 35.55], [-1.88, 1.77, 33.79], [-4.59, 1.77, 33.47], [-3.05, 3.07, 31.77], [-0.75, 1.77, 31.42], [-4.28, 1.77, 29.71], [-1.94, 3.08, 29.38], [-0.35, 1.79, 27.71], [-3.09, 1.79, 27.44], [-9.6, 4.35, 37.8], [-7.3, 3.06, 37.54], [-5.72, 4.35, 35.84], [-8.44, 4.35, 35.55], [-6.91, 3.06, 33.79], [-9.62, 3.06, 33.47], [-8.09, 4.35, 31.76], [-5.77, 3.06, 31.44], [-9.29, 3.07, 29.66], [-6.97, 4.33, 29.39], [-5.33, 3.04, 27.65], [-8.13, 3.06, 27.36], [-4.57, 0.47, 37.8], [-2.27, 4.35, 37.54], [-0.69, 0.47, 35.84], [-3.41, 0.47, 35.55], [-1.88, 4.35, 33.79], [-4.59, 4.35, 33.47], [-3.06, 0.47, 31.76], [-0.73, 4.36, 31.44], [-4.25, 4.34, 29.68], [-1.94, 0.49, 29.37], [-0.3, 4.38, 27.62], [-3.11, 4.34, 27.35], [-9.6, 1.76, 37.8], [-7.3, 0.47, 37.54], [-5.72, 1.77, 35.84], [-8.44, 1.76, 35.55], [-6.91, 0.47, 33.79], [-9.62, 0.47, 33.47], [-8.1, 1.76, 31.75], [-5.78, 0.47, 31.43], [-9.28, 0.47, 29.66], [-6.99, 1.75, 29.38], [-5.34, 0.46, 27.75], [-8.08, 0.44, 27.38]], "relaxed_positions_A": [[-3.86, 0.21, 7.0], [-3.68, 2.8, 7.0], [-4.67, 3.99, 8.14], [-2.87, 1.4, 8.14], [-1.26, 0.17, 8.73], [-1.25, 2.76, 8.73], [-3.74, 0.06, 9.48], [-3.81, 2.64, 9.49], [-0.28, 1.4, 10.1], [-2.24, 3.99, 10.1], [-0.88, 4.88, 11.22], [-1.64, 2.29, 11.23], [-4.17, 1.37, 11.88], [-3.37, 3.96, 11.88], [-4.81, 4.83, 12.98], [-2.74, 2.24, 12.98], [-1.29, 1.0, 13.71], [-1.23, 3.58, 13.71], [-3.74, 0.89, 14.27], [-3.81, 3.47, 14.27], [-0.22, 2.23, 15.0], [-2.29, 4.81, 15.0], [-0.86, 0.5, 16.13], [-1.65, 3.08, 16.13], [-4.17, 2.21, 16.75], [-3.38, 4.8, 16.75], [-4.81, 0.48, 17.87], [-2.74, 3.06, 17.87], [-1.29, 1.82, 18.6], [-1.23, 4.41, 18.6], [-3.74, 1.71, 19.16], [-3.81, 4.3, 19.16], [-0.22, 3.05, 19.89], [-2.29, 0.46, 19.89], [-0.85, 1.31, 21.01], [-1.65, 3.9, 21.01], [-4.16, 3.02, 21.65], [-3.37, 0.44, 21.63], [-4.8, 1.3, 22.76], [-2.73, 3.88, 22.76], [-1.31, 2.61, 23.43], [-1.18, 0.01, 23.47], [-3.77, 2.55, 24.15], [-3.77, 5.13, 24.04], [-0.2, 3.85, 24.78], [-2.29, 1.27, 24.75], [-0.77, 2.07, 25.72], [-1.71, 4.63, 25.89], [-8.89, 0.21, 7.0], [-8.71, 2.8, 7.0], [-9.71, 3.99, 8.14], [-7.91, 1.4, 8.14], [-6.3, 0.17, 8.73], [-6.28, 2.76, 8.73], [-8.77, 0.06, 9.48], [-8.84, 2.64, 9.49], [-5.31, 1.4, 10.1], [-7.27, 3.99, 10.1], [-5.91, 4.88, 11.22], [-6.67, 2.29, 11.23], [-9.21, 1.37, 11.88], [-8.4, 3.96, 11.88], [-9.84, 4.83, 12.98], [-7.77, 2.24, 12.98], [-6.32, 1.0, 13.71], [-6.26, 3.58, 13.71], [-8.77, 0.89, 14.27], [-8.84, 3.47, 14.27], [-5.26, 2.23, 15.0], [-7.32, 4.81, 15.0], [-5.9, 0.5, 16.13], [-6.68, 3.08, 16.13], [-9.2, 2.21, 16.75], [-8.41, 4.8, 16.75], [-9.84, 0.48, 17.87], [-7.77, 3.06, 17.87], [-6.32, 1.82, 18.6], [-6.26, 4.41, 18.6], [-8.77, 1.71, 19.16], [-8.84, 4.3, 19.16], [-5.26, 3.05, 19.89], [-7.32, 0.46, 19.89], [-5.89, 1.31, 21.01], [-6.69, 3.89, 21.0], [-9.2, 3.03, 21.63], [-8.42, 0.44, 21.65], [-9.84, 1.31, 22.77], [-7.77, 3.9, 22.75], [-6.27, 2.63, 23.45], [-6.27, 0.03, 23.41], [-8.78, 2.59, 24.03], [-8.78, 5.16, 24.15], [-5.24, 3.91, 24.76], [-7.31, 1.32, 24.71], [-6.72, 3.04, 25.9], [-5.88, 0.44, 25.76], [-4.74, 3.16, 37.78], [-2.44, 1.86, 37.52], [-0.86, 3.16, 35.82], [-3.57, 3.16, 35.53], [-2.05, 1.86, 33.76], [-4.76, 1.86, 33.45], [-3.23, 3.16, 31.74], [-0.93, 1.87, 31.39], [-4.46, 1.86, 29.7], [-2.13, 3.18, 29.34], [-0.56, 1.88, 27.71], [-3.28, 1.86, 27.41], [-9.77, 4.45, 37.78], [-7.47, 3.16, 37.52], [-5.89, 4.45, 35.82], [-8.61, 4.45, 35.53], [-7.08, 3.16, 33.76], [-9.79, 3.16, 33.45], [-8.27, 4.45, 31.74], [-5.94, 3.16, 31.42], [-9.49, 3.16, 29.65], [-7.17, 4.43, 29.35], [-5.49, 3.14, 27.62], [-8.3, 3.15, 27.28], [-4.74, 0.57, 37.78], [-2.44, 4.45, 37.52], [-0.86, 0.57, 35.82], [-3.57, 0.57, 35.53], [-2.05, 4.45, 33.76], [-4.76, 4.45, 33.45], [-3.23, 0.57, 31.74], [-0.91, 4.45, 31.42], [-4.45, 4.45, 29.65], [-2.12, 0.6, 29.33], [-0.46, 4.48, 27.6], [-3.28, 4.46, 27.28], [-9.77, 1.86, 37.78], [-7.47, 0.57, 37.52], [-5.89, 1.86, 35.82], [-8.61, 1.86, 35.53], [-7.08, 0.57, 33.76], [-9.79, 0.57, 33.45], [-8.27, 1.86, 31.75], [-5.97, 0.56, 31.4], [-9.48, 0.57, 29.68], [-7.15, 1.84, 29.34], [-5.59, 0.56, 27.73], [-8.31, 0.57, 27.41]], "largest_force_eV_per_A": 0.071}, "notes_on_the_results": {"warnings": ["The joined cell has rearranged, moving an atom of O in TaON by 1.2 Å, and another search could end elsewhere."]}, "run_times": ["structure search with the learned potential PET-MAD and D3 (144 atoms): 239 s on 16 vCPUs (AMD EPYC).", "r²SCAN+rVV10 potentials and edges of a bulk crystal in our DFT code (12 atoms): 6 s on 16 vCPUs (AMD EPYC).", "HSE06 band edges of a bulk crystal in our DFT code (12 atoms): 8 s on 16 vCPUs (AMD EPYC).", "r²SCAN+rVV10 relaxation of a slab in our DFT code, 3 runs (48 to 144 atoms): 77 to 1,217 s each on 16 vCPUs (Intel Xeon).", "r²SCAN+rVV10 single point of a slab in our DFT code, 3 runs (48 to 144 atoms): 31 to 678 s each on 16 vCPUs (Intel Xeon)."]}